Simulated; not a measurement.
{"reaction": "HfF4 + HN(CH3)2 → Hf(N(CH3)2)F3 + HF", "what": "Protolysis in the gas: the N(CH3)2 of HN(CH3)2 takes the place of F on Hf, and that leaves with its H.", "about": "One reaction of two uncharged molecules in the gas. The first is a precursor for atomic layer or chemical vapour deposition, a fragment of one or the product of its earlier exchanges, and the other a co-reactant, etchant, by-product or radical that it may meet. Such reactions run where doses overlap, and are only analogues of those on a surface. The reaction was listed by rule, so the same pair may react faster in another way, and its molecules may never have been made. Each is taken as a monomer, though some, such as BH3 and many of Al's, dimerise. Formulas show which atoms are joined, and no multiple bonds.", "method": {"program": "PySCF 2.15.1, in Gaussian basis sets with density fitting. Elements beyond Kr have scalar-relativistic core potentials, and lighter ones no relativity.", "search": "The learned potential OrbMol-v2 searched each molecule's shapes, conformers and spins. It sought the path from random guesses with the bonds half made, and by drawing the free molecules together, and followed each saddle down on both sides. Isomers of one complex are taken to interconvert freely.", "structures": "The lowest few forms of each molecule and the lowest path's saddles were relaxed in ωB97X-D3(BJ), in def2-TZVP with def2-SVP on C and H. So were that path's intermediates, and the reactants' complex and the deepest one where the potential binds them by over 34 kJ/mol, in one whole spin. That functional also gave the harmonic vibrations (by finite differences), the dipoles, the Mayer bond orders and the Hirshfeld charges, whose free atoms are spherical, spin-restricted Hartree–Fock ones.", "energies": "Single points on those structures in def2-TZVPD, with no counterpoise correction. ωB97M-V is the main method, and each molecule has the spin that is lowest in it. Open shells are unrestricted, and so is a singlet saddle, pair's complex or molecule with a partly filled d shell, where ωB97X-D3(BJ) finds that lower. Those states were tested for stability only in that functional, from which the others start. The d⁰ molecules of Cr, Ru and Os were tested too, unless a doubt says otherwise, but are taken as open shells only where all four functionals prefer that by 8 kJ/mol or more, since exact exchange favours it. Other singlet molecules are restricted and untested. r²SCAN has no exact exchange, and usually puts barriers too low. Spin–orbit coupling is left out, but for the levels of free O, OH and halogen atoms, which are from separate first-order PBE0 runs in our DFT code.", "CCSD(T)": "On restricted Hartree–Fock orbitals with a frozen core, in def2-TZVPP, plus MP2's change on going to def2-QZVPP. It isn't extrapolated to a complete basis. Transition metals' outer s and p shells, and the d shells of Ga to Br and In to I, are correlated in these valence bases with no counterpoise correction, which overbinds their saddles and complexes (by up to 26 kJ/mol, or 39%, in a few tests in MP2).", "thermal_terms": "Ideal gases at 1 bar, of rigid rotors with unscaled harmonic vibrations, each in one conformer. The entropy of modes under about 100 cm⁻¹ is damped by Grimme's formula. All the methods share these terms.", "rates": "Transition-state theory from the free reactants over each saddle, with Eckart's tunnelling. That is in series with their meeting, as hard spheres 5 Å across, and with the products' parting, by detailed balance with such a meeting (or for a single product, with its falling apart at kT/h). They're forward rates, in the limit of high pressure, with any complex in a steady state. An error of 10 kJ/mol changes one eightfold at 300 °C. The shared entropies' error can be tenfold too, and isn't in the spread."}, "known_errors": ["Against measurements on small molecules, ωB97M-V missed three of our five marks. Its reaction enthalpies are off by 7 kJ/mol on average (8%) in 27 cases with no transition metal, which passed, and by 20 (24%) in 14 with one, which missed. Its 16 rates of abstraction are off threefold on average, which passed. Its 12 other rates are off twentyfold, and their changes between like cases by 106%, which missed. The worst are its only two of transition metals: Ti(NMe2)4 with NH3 is ten million times too slow, for no known reason, and Fe(CO)4 with H2, which changes spin, 20,000 times too fast. Its 20 activation energies are off by 7 kJ/mol (42%), which missed. In that order CCSD(T), which lacks that Ti case, is off by 6%, 16%, elevenfold, eightfold and 21%. Four more cases have no calculated rate. Nearly all the rates are of silanes and germanes, and none is of Mo, W, Ru, Rh or Ir, nor of an exchange between centres, a silylation, an addition to an oxo or a transfer of O.", "In 47 random cases with a rate, most of them small, a separate search from other random starts gave one over ten times higher in 1 (2%), by 300,000 times, and over ten times lower in 2.", "DFT refines only the potential's lowest saddle for a stage, unless that fails. "], "molecules": {"HfF4": {"spin": "singlet", "reacting_bonds": ["Hf–F 1.90 Å, order 0.98"], "charges_e": ["Hf +1.07"], "dipole_D": 0.01, "symmetry_number": 12}, "HN(CH3)2": {"spin": "singlet", "reacting_bonds": ["H–N 1.01 Å, order 0.98"], "dipole_D": 1.07, "symmetry_number": 1}, "Hf(N(CH3)2)F3": {"spin": "singlet", "reacting_bonds": ["Hf–N 2.00 Å, order 1.08"], "charges_e": ["Hf +0.93"], "dipole_D": 2.83, "symmetry_number": 1}, "HF": {"spin": "singlet", "reacting_bonds": ["H–F 0.93 Å, order 0.97"], "dipole_D": 1.9, "symmetry_number": 1}}, "reaction_enthalpy_at_298_K_kJ_mol": {"ωB97M-V": 103.2, "PW6B95-D3(BJ)": 100.7, "PBE0-D3(BJ)": 97.5, "r²SCAN-D4": 105.7, "CCSD(T)": 95.8, "range": "9.9 kJ/mol, 10% of their mean size", "signs": "agree"}, "of_which_zero_point_kJ_mol": -9.8, "reaction_entropy_at_298_K_J_mol_K": -2.6, "ωB97M-V_reaction_free_energy_at_1_bar_kJ_mol": {"100 °C": 104.8, "200 °C": 105.7, "300 °C": 106.5, "400 °C": 107.3}, "paths": [{"whole_spin": "singlet", "tries": 128, "path": "The lowest that one search found. A lower one may exist.", "another_search": "Those tries were in two searches, and the other's path is 1.2 powers of ten slower at 300 °C in ωB97M-V.", "stages": [{"no_barrier": "On the potential the free products can fall together into the reactants' complex with no barrier. ωB97X-D3(BJ) single points at 22 places on that approach, from +2 to -243 kJ/mol over those molecules in their lowest spins, show none over 4 kJ/mol, though one between two of them wouldn't show, and that functional and basis tend to bind more than ωB97M-V does."}], "lowest_complexes_found": [{"what": "the reactants' complex", "enthalpy_over_the_free_reactants_at_298_K_kJ_mol": {"ωB97M-V": -118.9, "PW6B95-D3(BJ)": -112.6, "PBE0-D3(BJ)": -111.8, "r²SCAN-D4": -115.4, "range": "7.1 kJ/mol, 6% of their mean size", "signs": "agree"}, "entropy_at_298_K_J_mol_K": -154.6, "parting": ["Hf–F 1.93 Å, order 0.92", "H–N 1.02 Å, order 0.95"], "forming": ["Hf–N 2.40 Å, order 0.36", "H–F 2.85 Å, order 0.00"], "charge_on_the_first_reactants_atoms_e": -0.28}]}], "rates": {"caution": "Some of these results are doubtful; see the notes after them.", "no_saddle": "The methods enter only by the reaction's free energy, so their agreement says nothing of the rate's error.", "°C": [100, 200, 300, 400], "log10_rate_constant_cm3_per_molecule_and_s": {"ωB97M-V": [-24.0, -20.9, -18.9, -17.5], "PW6B95-D3(BJ)": [-23.6, -20.6, -18.7, -17.3], "PBE0-D3(BJ)": [-23.2, -20.3, -18.4, -17.0], "r²SCAN-D4": [-24.3, -21.2, -19.1, -17.7], "CCSD(T)": [-22.9, -20.1, -18.2, -16.9], "range": [1.4, 1.1, 0.9, 0.8]}, "ωB97M-V_log10_chance_per_collision": [-14.5, -11.5, -9.6, -8.2], "ωB97M-V_limited_at_300_°C_by": "the products' parting, so this is only a ceiling, and the need to line up can make the real rate far lower", "notes_on_the_results": {"caution": ["The other search's path has a saddle, whose enthalpy in ωB97M-V is +74 kJ/mol over the free reactants, and gives a log10 rate constant of -20.1 at 300 °C. The path here may go through as narrow a pass, whose entropy its ceiling leaves out, so the real rate may be as low as that."]}}, "doubts": ["Some of these results are doubtful; see the notes after them."], "notes_on_the_results": {"doubts": ["At 100 °C and 1 bar a complex's free energy in ωB97M-V is 61 kJ/mol under both the free reactants' and the products'. So once collisions have cooled it the pair can be held there, and the products may come far more slowly than this rate, which counts only free reactants.", "The other search's path has a saddle, whose enthalpy in ωB97M-V is +74 kJ/mol over the free reactants, and gives a log10 rate constant of -20.1 at 300 °C. The path here may go through as narrow a pass, whose entropy its ceiling leaves out, so the real rate may be as low as that."]}, "run_times": ["search over shapes, conformers and spins, with the learned potential OrbMol-v2, 4 runs (2 to 13 atoms): 12 to 35 s each on 4 vCPUs (AMD EPYC).", "ωB97X-D3(BJ) relaxations and vibrations, and single points in four functionals, in PySCF, 2 runs (5 to 13 atoms): 80 to 518 s each on 8 vCPUs (AMD EPYC).", "ωB97X-D3(BJ) relaxations and vibrations, and single points in four functionals, in PySCF, 2 runs (2 to 10 atoms): 10 to 95 s each on 4 vCPUs (AMD EPYC).", "search for a reaction's path, with the learned potential OrbMol-v2, 2 runs (15 atoms): 364 to 442 s each on 16 vCPUs (AMD EPYC).", "ωB97X-D3(BJ) saddle search and vibrations, and single points in four functionals, in PySCF (15 atoms): 669 s on 8 vCPUs (AMD EPYC).", "ωB97X-D3(BJ) relaxation of a complex, its vibrations, and single points in four functionals, in PySCF, 2 runs (15 atoms): 787 to 833 s each on 8 vCPUs (AMD EPYC, Intel Xeon).", "CCSD(T) in a triple-zeta basis, and MP2 in that and a quadruple-zeta one, in PySCF (15 atoms): 3,516 s on 32 vCPUs (AMD EPYC).", "ωB97X-D3(BJ) single points along a path, in PySCF (15 atoms): 260 s on 8 vCPUs (Intel Xeon).", "CCSD(T) in a triple-zeta basis, and MP2 in that and a quadruple-zeta one, in PySCF (5 atoms): 209 s on 8 vCPUs (AMD EPYC).", "CCSD(T) in a triple-zeta basis, and MP2 in that and a quadruple-zeta one, in PySCF, 2 runs (2 to 10 atoms): 4 to 91 s each on 4 vCPUs (AMD EPYC).", "CCSD(T) in a triple-zeta basis, and MP2 in that and a quadruple-zeta one, in PySCF (13 atoms): 3,194 s on 16 vCPUs (AMD EPYC)."]}